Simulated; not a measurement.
{"formula": "Zr2RhIrGe2", "space_group": "Pmc2_1", "property": "plasma frequency and Fermi velocity", "method": {"name": "r²SCAN", "program": "The DFT code and BoltzTraP2 26.3.1", "known_error": "In our tests on 28 metals, its plasma frequencies missed the measured ones by 13% in the median and were mostly too high, most of all in the magnets Fe and FeSn, at 1.7 and 2.6 times the measured."}, "notes": ["BoltzTraP2 interpolated the bands from 450 irreducible k-points. The sums over the Fermi surface are at 300 K, without spin–orbit coupling. The plasma frequency is Drude's, unscreened. All electrons are taken to have one mean free path λ, which isn't calculated. Correlations that make electrons heavier are left out."], "values": {"plasma_frequency_eV": 2.91, "rms_fermi_velocity_1e5_m_per_s": 3.02, "resistivity_times_mean_free_path_1e-16_ohm_m2": 18.3, "lowest_plasma_frequency_eV": 2.55, "highest_plasma_frequency_eV": 3.32, "resistivity_times_mean_free_path_along_best_axis_1e-16_ohm_m2": 15.2, "resistivity_times_mean_free_path_along_worst_axis_1e-16_ohm_m2": 24.0}, "structure": {"cell": {"a": 4.022, "b": 7.549, "c": 6.617}, "sites": [["Zr", "2a", 0, 0.0594, 0], ["Zr", "2b", 0.5, 0.4396, 0.0406], ["Rh", "2a", 0, 0.3159, 0.373], ["Ir", "2b", 0.5, 0.1841, 0.6676], ["Ge", "2a", 0, 0.3663, 0.7526], ["Ge", "2b", 0.5, 0.1351, 0.2891]], "relaxed_in": "r²SCAN", "starting_structure": "a guess, made by putting other elements into another crystal's structure, and relaxing or resizing it with learned potentials"}, "ground_state": {"method": "r²SCAN", "program": "dft", "energy_above_hull_meV_per_atom": 0, "magnetic_order": "none"}, "notes_on_the_results": {"notes": ["The plasma frequency is 3.32 eV along b, 2.80 along a and 2.55 along c, with a root mean square of 2.91. On their own k-mesh, these sums have 0.59 states per eV and atom at the Fermi level.", "The resistivity times λ is 15.2 × 10⁻¹⁶ Ω m² along b, 17.7 along a and 24.0 along c, with a harmonic mean of 18.3."]}, "run_times": {"this_property": ["r²SCAN single point with band energies, 5 runs (12 atoms, 224 k-points): from 16 s (bands at 78 k-points) to 44 s (bands at 450 k-points) on 16 vCPUs (AMD EPYC), summing to 2.6 min.", "BoltzTraP2, band interpolation and Boltzmann transport, 3 runs (12 atoms, 5 bands): from 3 s (78 irreducible k-points) to 3 s (450 irreducible k-points) on 4 vCPUs (AMD EPYC), summing to 9 s.", "Together these used 42 vCPU-minutes."]}}